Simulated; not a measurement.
{"property": "ideal strength in uniaxial strain", "host": "GaSb", "host_structure": "zinc-blende", "load": "uniaxial strain normal to (1 1 1)", "series": ["Ideal strengths of zinc-blende GaSb", "The ideal strength of zinc-blende crystals in uniaxial strain normal to (1 1 1)"], "definition": "The crystal is stretched along z, the normal to (1 1 1), with that plane's lattice held, as in a film on a rigid substrate. Its atoms relax, and its planes may slide. The x axis is along [1 -1 0]. The ideal strength is the first peak of the true stress against the engineering strain, along a path that keeps the cell's periodicity and the symmetry that the load leaves. It is an upper bound for a crystal with no defects, and real ones usually fail far below it.", "method": "r²SCAN, PBEsol and RPBE each relaxed the crystal and followed its own path, in VASP 6.6.1 (a patched build), in a cell of 2 atoms with 4,096 k-points and Gaussian smearing of 0.1 eV. All values are from plane waves to 600 eV and the PAW datasets Ga_h and Sb_d_GW. Stresses were corrected for the basis's Pulay stress. An optimiser of ours relaxed whatever the load's symmetry leaves free, until what was left should change the stress by about 1% or 0.02 GPa, though a point, even the peak, can be some 6% high where the crystal is about to give way. The highest point was then nudged, within that symmetry, and relaxed again more tightly. A fall of under 2% or 0.03 GPa isn't counted as a peak. The peak is the highest calculated point, so its strain can be off by half a step, and its stress can be about 2% low. HSE06 is a single point at r²SCAN's peak, on 125 k-points. Its stress is the slope of its energy along that path, with r²SCAN's change to the finer mesh added, so it only estimates its own peak. The runs had no spin, and at the highest stress a start from parallel moments found no lower state. r²SCAN's path was tested near its highest stress, and further back if it was unstable there. The test took the phonons by finite displacements (Phonopy), at the 16 wavevectors of a supercell of 32 atoms with 28 k-points, and long waves in every direction from the elastic constants under that stress. It misses instabilities at other wavevectors, and any that has healed by that strain. Wavevectors are in the conventional cell's reciprocal vectors. Gaps are those on the k-mesh. There is no spin–orbit coupling, zero-point motion or temperature.", "known_errors": "Values of this sort haven't been checked against measurements. In a sample of cases, a finer k-mesh with less smearing moved most peaks by under 1%, but several metals' by up to 7%. Where a curve pauses, the mesh can also decide whether that pause counts as the first peak, and so change the value severalfold. Single points in a second code, our DFT code, on the same structures gave most peak stresses within 2%, and all over 1 GPa within 6%. Where PBEsol's peak was estimated in the same way as HSE06's, as a test, it missed that functional's own by 1% at the median, but by over 10% in a few cases.", "peak_stress_GPa": {"r2SCAN": 9.64, "PBEsol": 9.55, "RPBE": 7.02, "HSE06": 9.69}, "agreement": "The methods span 2.67 GPa, or 30% of their mean size.", "strain_at_the_peak_percent": {"r2SCAN": 15.0, "PBEsol": 16.5, "RPBE": 15.0}, "how_the_path_ends": {"r2SCAN, PBEsol and RPBE": "The stress passes through a smooth peak."}, "earlier_instability": "In r²SCAN no tested phonon or long wave is clearly unstable at a strain of 15.0%, where the stress is 100% of its highest.", "peak_stress_over_modulus_under_this_load_r2SCAN": 0.087, "unstrained_crystal": {"space_group": "F-43m (216)", "conventional_cell_to_which_the_indices_refer": {"r2SCAN": {"a_ang": 6.135}, "PBEsol": {"a_ang": 6.113}, "RPBE": {"a_ang": 6.283}}, "modulus_under_this_load_from_the_elastic_constants_r2SCAN_GPa": 111, "the_same_from_a_parabola_through_the_path's_first_three_points_r2SCAN_GPa": 109, "structure_r2SCAN": {"cell_ang": [[-2.169, -1.252, 3.542], [2.169, -1.252, 3.542], [0.0, 2.505, 3.542]], "atoms_ang": ["Ga 0.000 0.000 0.000", "Sb 0.000 0.000 2.657"]}}, "path_r2SCAN": {"columns": ["strain_percent", "stress_GPa", "energy_meV_per_atom", "volume_change_percent", "the_Ga–Sb_bond_that_stretches_most_ang", "gap_eV"], "rows": ["0.0 | 0.01 | 0.0 | 0.0 | 2.657 | 0.38", "1.2 | 1.28 | 1.4 | 1.2 | 2.677 | 0.26", "3.0 | 3.09 | 8.5 | 3.0 | 2.711 | 0.09", "6.0 | 5.68 | 32.5 | 6.0 | 2.774 | 0.0", "9.0 | 7.7 | 68.8 | 9.0 | 2.845 | 0.0", "12.0 | 9.04 | 114.4 | 12.0 | 2.931 | 0.0", "15.0 | 9.64 | 165.2 | 15.0 | 3.039 | 0.0", "18.0 | 9.33 | 216.8 | 18.0 | 3.169 | 0.0"]}, "tests_of_stability_r2SCAN": {"columns": ["strain_percent", "lowest_phonon", "stiffness_of_the_softest_long_wave_GPa"], "rows": ["15.0 | 1.50 THz at q = (0, 0.5, -0.5) | 4.1"]}, "path_PBEsol_strain_percent_and_stress_GPa": "0.0 0.01; 1.2 1.23; 3.0 2.93; 6.0 5.39; 9.0 7.32; 12.0 8.74; 15.0 9.5; 16.5 9.55; 18.0 9.51; 18.8 9.27; 19.5 9.06; 21.0 8.48", "path_RPBE_strain_percent_and_stress_GPa": "0.0 -0.03; 1.2 0.99; 3.0 2.39; 6.0 4.35; 9.0 5.83; 12.0 6.79; 15.0 7.02; 16.5 6.83; 18.0 6.43", "at_the_highest_stress_r2SCAN": {"space_group": "R3m (160)", "stresses_xx_yy_zz_yz_xz_xy_GPa_tension_positive": [1.53, 1.53, 9.64, 0.0, 0.0, 0.0], "bonds_in_the_cell_with_their_lengths_unstrained_and_here_ang": ["1 Ga–Sb: 2.66 to 3.04", "3 Ga–Sb: 2.66 to 2.71"], "structure": {"cell_ang": [[-2.169, -1.252, 4.074], [2.169, -1.252, 4.074], [0.0, 2.505, 4.074]], "atoms_ang": ["Ga 0.000 0.000 0.008", "Sb 0.000 0.000 3.047"]}}, "gaps_there_on_HSE06's_mesh_eV": {"HSE06": 0.0, "r2SCAN": 0.0}, "run_times": ["r²SCAN relaxation of the crystal, in VASP (2 atoms): 235 s on 16 vCPUs (AMD EPYC).", "r²SCAN relaxations along the path, in VASP, 2 runs (2 atoms): 204 to 1,296 s each on 16 vCPUs (AMD EPYC).", "r²SCAN single point at the peak, and a trial of moments, in VASP (2 atoms): 310 s on 16 vCPUs (AMD EPYC).", "HSE06 single point at the peak, in VASP (2 atoms): 1,056 s on 32 vCPUs (AMD EPYC).", "r²SCAN single point at the peak, in VASP (2 atoms): 26 s on 16 vCPUs (AMD EPYC).", "r²SCAN phonons and stiffness of the unstrained crystal, in VASP (32 atoms): 6,868 s on 32 vCPUs (Intel Xeon).", "r²SCAN phonons and stiffness of the strained crystal, in VASP (32 atoms): 23,272 s on 32 vCPUs (AMD EPYC).", "PBEsol relaxation of the crystal, in VASP (2 atoms): 38 s on 16 vCPUs (AMD EPYC).", "PBEsol relaxations along the path, in VASP (2 atoms): 443 s on 16 vCPUs (AMD EPYC).", "RPBE relaxation of the crystal, in VASP (2 atoms): 53 s on 16 vCPUs (AMD EPYC).", "RPBE relaxations along the path, in VASP (2 atoms): 638 s on 16 vCPUs (AMD EPYC)."]}